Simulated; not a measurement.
{"series": "Paramagnetic N as an interstitial, at the charge -2, with S = 1/2", "what_changes": "the host or the site, and with them perhaps the atom that holds the spin", "about": "These values are gathered from the members' own records, and the series may have further members that aren't given here. A pair of members is compared in the methods that have both. The methods disagree on it if two put it in opposite orders, each by more than any stated margin, and it's otherwise too close to tell if one is within that margin. Signs are counted likewise. A percentage is null where the mean size is within the margin. Agreement between methods doesn't show that they're right.", "quantities": [{"quantity": "the isotropic hyperfine coupling of ¹⁴N, in MHz", "methods_and_checks": ["These are calculated by DFT in VASP, in HSE06, a dielectric-dependent PBE0, r²SCAN and PBEsol, all at HSE06's static structure, with no spin–orbit coupling. Even in the hybrids, a small isotropic part can be off by tens of per cent or more for that reason, as each record's tests on radicals show. Each cell has one k-point. For the same spin density a coupling goes as 1/S. Against measured couplings, HSE06's median error in size was 7% for nuclei other than transition-metal guests' own, which passed our check, and 39% for those, which missed it: d³ and d⁵ ions were too small, and the d⁷ and d⁸ ions of Co, Ni and Cu too large."], "members": [{"member": "N_i(-2) in Hf₀.₅Zr₀.₅O₂ in hafnia's polar orthorhombic form, with Hf and Zr in alternate (001) planes", "note": "a small coupling of Zr is rough; never the lowest charge", "HSE06": 19.6, "DD-PBE0": 18.2}, {"member": "N_i(-2) in monoclinic ZrO₂", "note": "a small coupling of Zr is rough; never the lowest charge", "HSE06": 20.3, "DD-PBE0": 18.8}, {"member": "N_i(-2) in α-quartz SiO₂", "note": "never the lowest charge", "HSE06": 18.1, "DD-PBE0": 21.8}]}, {"quantity": "the net spin in the space that is nearer to the guest than to any other atom, in electrons", "methods_and_checks": ["These are calculated by DFT in VASP, in HSE06, a dielectric-dependent PBE0, r²SCAN and PBEsol, all at HSE06's static structure, with no spin–orbit coupling. Even in the hybrids, a small isotropic part can be off by tens of per cent or more for that reason, as each record's tests on radicals show. Each cell has one k-point. For the same spin density a coupling goes as 1/S. Against measured couplings, HSE06's median error in size was 7% for nuclei other than transition-metal guests' own, which passed our check, and 39% for those, which missed it: d³ and d⁵ ions were too small, and the d⁷ and d⁸ ions of Co, Ni and Cu too large."], "members": [{"member": "N_i(-2) in Hf₀.₅Zr₀.₅O₂ in hafnia's polar orthorhombic form, with Hf and Zr in alternate (001) planes", "note": "a small coupling of Zr is rough; never the lowest charge", "HSE06": 0.646, "DD-PBE0": 0.635, "r²SCAN": 0.63, "PBEsol": 0.568}, {"member": "N_i(-2) in monoclinic ZrO₂", "note": "a small coupling of Zr is rough; never the lowest charge", "HSE06": 0.75, "DD-PBE0": 0.738, "r²SCAN": 0.732, "PBEsol": 0.658}, {"member": "N_i(-2) in α-quartz SiO₂", "note": "never the lowest charge", "HSE06": 0.717, "DD-PBE0": 0.753, "r²SCAN": 0.705, "PBEsol": 0.658}], "agreement": {"margin": 0.02, "all methods": {"on_each_member's_sign": {"agree": 3, "disagree": 0}, "on_each_pair's_order": {"agree": 2, "disagree": 0, "too_close_to_tell": 1}}, "DD-PBE0 against HSE06": {"on_each_member's_sign": {"agree": 3, "disagree": 0}, "on_each_pair's_order": {"agree": 2, "disagree": 0, "too_close_to_tell": 1}, "mean_difference": 0.00433, "mean_absolute_difference_as_percent_of_the_mean_size": 2.8, "mean_absolute_difference_in_changes_between_members_as_percent_of_their_mean_size": 46.2}, "r²SCAN against HSE06": {"on_each_member's_sign": {"agree": 3, "disagree": 0}, "on_each_pair's_order": {"agree": 3, "disagree": 0}, "mean_difference": -0.0153, "mean_absolute_difference_as_percent_of_the_mean_size": 2.2, "mean_absolute_difference_in_changes_between_members_as_percent_of_their_mean_size": 5.8}, "PBEsol against HSE06": {"on_each_member's_sign": {"agree": 3, "disagree": 0}, "on_each_pair's_order": {"agree": 2, "disagree": 0, "too_close_to_tell": 1}, "mean_difference": -0.0763, "mean_absolute_difference_as_percent_of_the_mean_size": 10.8, "mean_absolute_difference_in_changes_between_members_as_percent_of_their_mean_size": 31.7}}}]}